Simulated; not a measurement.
{"material": "amorphous Si₄₆Y₃₇Al₁₁La₆ oxide", "family": "silicate, aluminate and oxynitride glasses", "design": {"Al": 11, "Mg": 0, "Sr": 0, "La": 6, "Y": 37, "Sc": 0, "Ta": 0, "Ti": 0, "nitrogen": 0}, "nominal_atomic_percent": {"Si": 16.85, "Y": 13.55, "Al": 4.03, "La": 2.2, "O": 63.37}, "method": "One small cell of this glass, which a learned potential quenched from the melt. r²SCAN in the DFT code relaxed the atoms without spin, in a cell whose volume the potential had set, and HSE06 was run on the result. A gap lies between a cell's highest filled and lowest empty levels at Γ, so tail and defect states count. The formation energy is from the elements' crystals and O₂ and N₂ molecules, with no correction. The quench is many orders of magnitude faster than any real melt's, and the glass has no hydrogen or pores, so a deposited film may be denser or lighter. This composition may crystallise or unmix when it is really melted.", "check_against_measurements": "None of these values has been checked against measurements.", "atoms_in_the_cell": {"Al": 3, "La": 2, "O": 52, "Si": 14, "Y": 11}, "shows_crystalline_order": false, "formation_energy_ev_per_atom": -3.317, "r2scan_gap_ev": 4.531, "hse06_gap_ev": 5.611, "relaxation": {"converged": true, "steps": 8, "energy_change_ev": -0.111, "largest_force_left_ev_per_angstrom": 0.044}, "structure_from_the_learned_potential": {"cubic_cell_side_angstrom": 10.391, "positions_angstrom": {"Al": [[6.434, 0.775, 4.575], [1.61, 10.086, 2.454], [1.4, 6.41, 4.301]], "La": [[6.014, 9.269, 1.358], [3.387, 10.247, 9.411]], "O": [[1.165, 5.106, 9.878], [7.786, 2.206, 8.853], [2.21, 4.017, 7.051], [1.819, 8.959, 7.696], [8.773, 6.041, 0.729], [7.012, 4.954, 9.091], [7.701, 1.701, 3.845], [1.491, 4.399, 3.555], [3.791, 4.505, 9.32], [4.672, 1.814, 8.415], [7.431, 7.906, 3.146], [4.68, 2.653, 3.189], [9.228, 1.259, 6.865], [7.029, 2.213, 1.098], [0.366, 6.683, 2.88], [4.234, 10.039, 7.052], [0.207, 2.653, 5.02], [7.324, 9.7, 5.054], [10.356, 9.873, 3.053], [1.676, 7.903, 5.334], [5.299, 0.124, 3.394], [3.854, 8.229, 0.171], [2.744, 0.784, 3.212], [5.772, 9.595, 9.434], [2.882, 5.881, 1.177], [9.207, 4.217, 3.331], [5.572, 7.363, 7.755], [5.378, 7.704, 4.837], [6.718, 7.319, 10.165], [1.481, 0.545, 0.89], [4.429, 0.847, 1.077], [1.05, 0.139, 5.701], [5.602, 5.146, 4.055], [2.76, 6.331, 7.739], [0.263, 5.429, 5.405], [7.722, 7.256, 5.761], [2.223, 8.443, 2.152], [10.305, 2.649, 0.743], [9.038, 6.472, 7.721], [2.425, 3.257, 0.807], [3.285, 1.952, 6.095], [8.267, 9.628, 0.889], [4.599, 7.257, 2.438], [9.993, 3.446, 7.899], [5.805, 1.55, 5.952], [4.697, 4.677, 6.737], [6.399, 4.869, 1.113], [7.786, 8.718, 8.058], [7.775, 3.596, 6.503], [3.255, 6.143, 4.459], [9.788, 8.733, 6.348], [1.656, 1.747, 9.128]], "Si": [[1.01, 9.054, 6.306], [3.431, 4.863, 7.711], [6.4, 8.263, 8.816], [3.275, 7.468, 1.44], [6.967, 8.197, 4.644], [4.538, 1.249, 6.876], [2.615, 4.72, 0.067], [1.37, 2.06, 0.295], [4.215, 1.169, 2.666], [8.615, 2.633, 7.49], [8.649, 7.848, 7.028], [0.066, 4.113, 4.391], [4.747, 6.484, 3.865], [7.276, 5.779, 0.098]], "Y": [[6.805, 5.39, 6.947], [9.456, 0.684, 4.741], [0.506, 5.392, 7.748], [1.161, 1.979, 6.98], [3.565, 3.73, 4.784], [6.948, 3.573, 2.893], [9.346, 8.133, 2.095], [3.71, 7.973, 6.636], [0.081, 4.874, 1.569], [5.919, 3.046, 9.824], [8.65, 1.247, 0.246]]}}, "structure_relaxed_by_dft": {"cubic_cell_side_angstrom": 10.391, "positions_angstrom": {"Al": [[6.426, 0.772, 4.592], [1.631, 10.092, 2.49], [1.393, 6.452, 4.299]], "La": [[6.036, 9.258, 1.364], [3.38, 10.257, 9.425]], "O": [[1.152, 5.11, 9.854], [7.736, 2.219, 8.844], [2.188, 4.01, 7.086], [1.848, 8.953, 7.71], [8.78, 6.038, 0.724], [7.014, 4.946, 9.091], [7.698, 1.704, 3.881], [1.5, 4.316, 3.533], [3.791, 4.534, 9.299], [4.636, 1.828, 8.406], [7.442, 7.908, 3.154], [4.723, 2.636, 3.157], [9.213, 1.26, 6.909], [7.062, 2.212, 1.091], [0.383, 6.667, 2.865], [4.204, 10.061, 7.041], [0.163, 2.661, 5.061], [7.3, 9.694, 5.081], [10.376, 9.856, 3.082], [1.687, 7.935, 5.329], [5.326, 0.113, 3.381], [3.878, 8.198, 0.136], [2.777, 0.79, 3.228], [5.799, 9.627, 9.442], [2.854, 5.884, 1.159], [9.222, 4.207, 3.325], [5.581, 7.39, 7.76], [5.376, 7.672, 4.829], [6.741, 7.33, 10.156], [1.502, 0.553, 0.92], [4.437, 0.831, 1.073], [1.05, 0.145, 5.731], [5.564, 5.115, 4.027], [2.74, 6.34, 7.701], [0.292, 5.423, 5.384], [7.725, 7.256, 5.771], [2.24, 8.452, 2.129], [10.301, 2.645, 0.735], [8.98, 6.457, 7.746], [2.421, 3.275, 0.789], [3.276, 1.971, 6.064], [8.283, 9.637, 0.915], [4.598, 7.239, 2.427], [9.966, 3.45, 7.926], [5.793, 1.574, 5.953], [4.686, 4.688, 6.726], [6.412, 4.879, 1.117], [7.798, 8.747, 8.067], [7.763, 3.612, 6.516], [3.232, 6.136, 4.444], [9.819, 8.699, 6.387], [1.648, 1.718, 9.142]], "Si": [[1.029, 9.062, 6.327], [3.414, 4.877, 7.69], [6.412, 8.288, 8.818], [3.288, 7.462, 1.408], [6.965, 8.185, 4.656], [4.517, 1.269, 6.867], [2.607, 4.728, 0.031], [1.365, 2.057, 0.304], [4.239, 1.147, 2.663], [8.593, 2.641, 7.5], [8.644, 7.844, 7.046], [0.089, 4.1, 4.38], [4.721, 6.467, 3.854], [7.278, 5.787, 0.092]], "Y": [[6.799, 5.399, 6.961], [9.452, 0.695, 4.781], [0.479, 5.39, 7.73], [1.147, 1.995, 7.011], [3.559, 3.688, 4.733], [6.963, 3.553, 2.886], [9.359, 8.152, 2.099], [3.717, 7.978, 6.636], [0.087, 4.867, 1.567], [5.919, 3.049, 9.82], [8.662, 1.23, 0.191]]}}, "run_times": ["a learned potential's quench at 7 K/ps in LAMMPS, 4 melts to a run, 4 runs (399 to 404 atoms): 2,206 to 2,226 s each on 4 vCPUs (AMD EPYC).", "a learned potential's quench of 6 small cells in LAMMPS (79 atoms): 130 s on 4 vCPUs (AMD EPYC).", "r²SCAN relaxation, 6 runs (79 to 82 atoms): 41 to 88 s each on 16 vCPUs (Intel Xeon).", "r²SCAN single point, 6 runs (79 to 82 atoms): 11 to 23 s each on 16 vCPUs (Intel Xeon).", "HSE06 single point, 6 runs (79 to 82 atoms): 31 to 44 s each on 16 vCPUs (Intel Xeon)."]}